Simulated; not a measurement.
{"material": "P2₁/c Ba₃As₁₄(010) on P4₂/mmc PtS(101)", "family": "junctions of semiconductors and insulators", "design": {"substrate": "PtS", "film": "Ba3As14", "fit": 1}, "method": "One abrupt interface between two stoichiometric slabs in vacuum, at 0 K, with the film strained to the substrate. Indices are on the axes of each space group's standard setting. Each crystal was relaxed beforehand in r²SCAN+rVV10 in VASP. The learned potential PET-MAD ranked its faces and endings, and with D3 chose the arrangement, and but for magnetic metals and some other magnets set the film's thinning and inner displacements and each slab's far face, which DFT holds as they are. r²SCAN+rVV10 in our DFT code (PAW, 480 eV, dipole correction) relaxed up to 6 Å on each side of the interface, and the same atoms of each slab alone, for up to three pairs of endings. The values are those of the pair with the highest work of separation less the cost of its two cuts, which is the potential's less what the bare slabs gain in DFT. Band edges are those of the unstrained bulk crystals in HSE06, plus any spin–orbit shift from r²SCAN in VASP, lined up by the atoms' potentials in each slab's middle, and followed to the interface along any field there.", "check_against_measurements": {"summary": "The valence offsets were compared with published measurements on 103 pairs, whatever face was measured, and the conduction offsets on 40, many of them derived from measured gaps. They were 0.91 and 0.93 eV off (root mean square). Half of the valence offsets were within 0.38 eV, but 19 missed by over 1 eV, and the worst by 3.9 eV. Sorted afterwards, those with a face that is said to be made neutral by a partly filled plane, or with a warning of a field, did no better than predicting no change, and those with a gap of over 6 eV were about 1.2 eV off. The work and the dipole are unchecked. About a fifth of the library was added after this comparison: most of its magnets, ordered alloys and semimetals, every crystal of over 24 atoms, and those with Pr, Nd or a noble gas.", "properties": {"valence offset": {"bar": "missed, with a mean error in a change of 0.92 eV, against a bar of 0.35 and 1.76 for predicting no change", "least_change_taken_as_resolved": "0.95 eV"}, "conduction offset": {"bar": "missed, with a mean error in a change of 0.70 eV, against a bar of 0.35 and 1.42 for predicting no change", "least_change_taken_as_resolved": "0.95 eV"}}}, "warnings": ["Only those faces of Ba₃As₁₄ that have small cells were tried, so it may have one of lower energy.", "Nothing tests how far the two crystals would react in time, or whether this interface could be grown. Other faces, endings or oxygen contents can give very different values."], "caution": "Some of these results are doubtful; see the notes after them.", "substrate": {"formula": "PtS", "space_group": "P4_2/mmc", "lattice_lengths_A": [3.476, 3.476, 6.121], "face": "(101)", "cells_in_the_ending": 1, "outer_planes_before_relaxing": "S, Pt₂ at 0.8 Å, S at 1.5 Å", "on_the_relaxed_bare_face": "each element's outermost atom lies at a depth of 0.0 Å for S and 0.8 Å for Pt", "hse06_gap_eV": 1.57, "r2scan_rvv10_gap_without_spin_orbit_coupling_eV": 0.8, "spin_orbit_coupling_included": true, "bare_ionisation_energy_eV": 6.04, "bare_electron_affinity_eV": 4.48}, "film": {"formula": "Ba3As14", "space_group": "P2_1/c", "lattice_lengths_A": [6.878, 13.681, 12.175], "face": "(010)", "cells_in_the_ending": 1, "outer_planes_before_relaxing": "As, As at 0.8 Å, As at 1.3 Å, BaAs at 1.8 Å (the cut goes through a plane of As₂, and leaves it partly filled, with As)", "on_the_relaxed_bare_face": "each element's outermost atom lies at a depth of 0.0 Å for As and 2.2 Å for Ba", "note": "The lattice lengths are the unstrained crystal's, and the bare levels the strained film's.", "hse06_gap_eV": 1.76, "r2scan_rvv10_gap_without_spin_orbit_coupling_eV": 1.4, "spin_orbit_coupling_included": true, "bare_ionisation_energy_eV": 5.54, "bare_electron_affinity_eV": 3.78}, "fit": "1 cell of Ba₃As₁₄(010) on 3 of PtS(101), with [100] along [10-1], in 73.4 Å² and 164 atoms; the film is strained by +3.6% and +2.3% in the plane and −1.6% along its normal", "values": {"valence_offset_eV": 0.1, "conduction_offset_eV": 0.29, "work_of_separation_J_per_m2": 1.2, "shortest_distance_across_A": 2.39, "interface_dipole_eV": -0.4, "alignment": "between types I and II, as the two valence edges are nearly level"}, "standard_errors": {}, "definitions": {"valence_offset_eV": "The film's valence edge less the substrate's.", "conduction_offset_eV": "The film's conduction edge less the substrate's.", "work_of_separation_J_per_m2": "The energy to part the interface into two relaxed slabs, with the film still strained.", "shortest_distance_across_A": "The shortest distance between an atom of the substrate and one of the film.", "interface_dipole_eV": "How far joining raises the film's levels against the substrate's, from where a common vacuum level puts them."}, "search": ["the learned potential PET-MAD, with D3's dispersion, relaxed 32 placings, and has a work of separation of 1.46 J/m² for this one", "PtS ends, before relaxing and in one cell of its face, in S, Pt₂ at 0.8 Å, S at 1.5 Å", "Ba₃As₁₄ ends, before relaxing and in one cell of its face, in As, As at 0.8 Å, As at 1.3 Å, BaAs at 1.8 Å (the cut goes through a plane of As₂, and leaves it partly filled, with As)"], "other_endings": [], "bonding": "shortest distance across 2.39 Å (As–Pt, the film's atom first); contacts within 1.17 times their covalent radii and 0.7 Å of both atoms' shortest: As–Pt 8.2 per nm² at 2.39–2.93 Å, Ba–S 2.7 per nm² at 3.21–3.27 Å", "structure": {"cell_A": [[0.0, 7.04, 0.0], [-10.429, 0.0, 0.0], [0.0, 0.0, 64.0]], "symbols": "S Pt Pt S S Pt Pt S S Pt Pt S S Pt Pt S S Pt Pt S S Pt Pt S S Pt Pt S S Pt Pt S S Pt Pt S S Pt Pt S S Pt Pt S S Pt Pt S S Pt Pt S S Pt Pt S S Pt Pt S S Pt Pt S S Pt Pt S S Pt Pt S S Pt Pt S S Pt Pt S S Pt Pt S S Pt Pt S S Pt Pt S S Pt Pt S As As As Ba As As As As Ba As As As As Ba As As As As As As Ba As As As As Ba As As As As Ba As As As As As As Ba As As As As Ba As As As As Ba As As As As As As Ba As As As As Ba As As As As Ba As As As", "substrate_atoms": 96, "positions_from_the_learned_potential_A": [[-6.95, 3.45, 6.77], [-5.22, 2.14, 7.56], [-6.95, 5.55, 7.57], [-6.95, 0.76, 8.22], [-6.95, 5.12, 9.78], [-5.21, 3.78, 10.49], [-6.95, 0.27, 10.49], [-6.95, 2.45, 11.25], [-6.95, 6.83, 12.76], [-5.21, 5.5, 13.51], [-6.95, 1.98, 13.51], [-6.95, 4.16, 14.27], [-6.95, 1.5, 15.78], [-5.21, 0.17, 16.54], [-6.95, 3.69, 16.54], [-6.95, 5.88, 17.29], [-6.95, 3.22, 18.8], [-5.21, 1.89, 19.56], [-6.95, 5.41, 19.56], [-6.95, 0.56, 20.31], [-6.95, 4.94, 21.83], [-5.21, 3.61, 22.58], [-6.95, 0.09, 22.58], [-6.95, 2.28, 23.34], [-6.94, 6.66, 24.85], [-5.22, 5.33, 25.65], [-6.95, 1.81, 25.61], [-6.99, 4.0, 26.37], [-6.94, 1.3, 27.88], [-5.23, 6.93, 28.61], [-6.72, 3.47, 28.67], [-6.99, 5.66, 29.47], [-3.48, 3.45, 6.77], [-1.74, 2.14, 7.56], [-3.47, 5.55, 7.57], [-3.48, 0.76, 8.22], [-3.47, 5.12, 9.78], [-1.74, 3.78, 10.49], [-3.48, 0.27, 10.49], [-3.47, 2.45, 11.25], [-3.48, 6.83, 12.76], [-1.74, 5.5, 13.51], [-3.48, 1.98, 13.51], [-3.48, 4.16, 14.27], [-3.48, 1.5, 15.78], [-1.74, 0.17, 16.54], [-3.48, 3.69, 16.54], [-3.48, 5.88, 17.29], [-3.48, 3.22, 18.8], [-1.74, 1.89, 19.56], [-3.48, 5.41, 19.56], [-3.48, 0.56, 20.31], [-3.48, 4.94, 21.83], [-1.74, 3.61, 22.58], [-3.48, 0.09, 22.58], [-3.48, 2.28, 23.34], [-3.48, 6.64, 24.85], [-1.73, 5.32, 25.63], [-3.5, 1.79, 25.58], [-3.48, 3.97, 26.37], [-3.52, 1.24, 27.82], [-1.77, 6.92, 28.52], [-3.59, 3.44, 28.7], [-3.51, 5.6, 29.39], [-0.0, 3.45, 6.77], [-8.69, 2.14, 7.56], [-10.43, 5.55, 7.57], [-10.43, 0.76, 8.22], [-10.43, 5.12, 9.78], [-8.69, 3.78, 10.49], [-10.43, 0.27, 10.49], [-10.43, 2.45, 11.25], [0.0, 6.83, 12.76], [-8.69, 5.5, 13.51], [0.0, 1.98, 13.51], [0.0, 4.16, 14.27], [0.0, 1.5, 15.78], [-8.69, 0.17, 16.54], [0.0, 3.69, 16.54], [0.0, 5.88, 17.29], [0.0, 3.22, 18.8], [-8.69, 1.89, 19.56], [0.0, 5.41, 19.56], [0.0, 0.56, 20.31], [0.0, 4.94, 21.83], [-8.69, 3.61, 22.58], [0.0, 0.09, 22.58], [0.0, 2.28, 23.34], [-0.01, 6.65, 24.84], [-8.69, 5.34, 25.58], [-0.01, 1.79, 25.58], [-10.39, 3.98, 26.32], [-0.04, 1.26, 27.83], [-8.7, 6.98, 28.54], [-0.21, 3.45, 28.59], [-0.01, 5.64, 29.34], [-6.57, 6.07, 57.23], [-8.1, 0.71, 56.35], [-10.11, 6.46, 55.95], [-4.42, 6.93, 55.01], [-6.84, 4.4, 55.59], [-9.16, 4.66, 54.75], [-7.24, 0.91, 54.05], [-3.19, 4.31, 53.51], [-10.37, 1.58, 53.39], [-7.3, 5.65, 53.4], [-3.24, 2.08, 52.69], [-1.32, 5.51, 52.4], [-3.68, 5.77, 51.53], [-6.38, 2.87, 51.35], [-0.3, 3.89, 50.98], [-2.27, 2.49, 50.5], [-8.96, 0.7, 50.51], [-3.76, 4.23, 49.68], [-7.48, 6.01, 49.68], [-5.52, 0.37, 49.21], [-1.16, 6.38, 48.84], [-8.9, 2.25, 48.67], [-6.56, 1.98, 47.76], [-8.51, 5.63, 47.51], [-1.84, 2.31, 46.79], [-5.16, 5.11, 46.73], [-8.46, 0.85, 46.66], [-1.81, 4.57, 45.95], [-3.75, 1.18, 45.69], [-1.42, 0.91, 44.78], [-9.16, 3.82, 44.61], [-4.81, 2.79, 44.25], [-2.85, 4.19, 43.77], [-6.58, 6.0, 43.78], [-1.35, 2.46, 42.94], [-8.07, 0.67, 42.94], [-10.02, 6.31, 42.47], [-3.95, 0.3, 42.11], [-6.63, 4.44, 41.96], [-8.96, 4.7, 41.03], [-7.03, 1.06, 40.77], [-3.25, 4.37, 40.06], [-10.38, 1.59, 40.0], [-7.05, 5.83, 39.93], [-3.29, 2.11, 39.22], [-1.34, 5.5, 38.96], [-3.68, 5.78, 38.06], [-6.38, 2.87, 37.89], [-0.3, 3.89, 37.51], [-2.27, 2.49, 37.03], [-8.96, 0.7, 37.04], [-3.76, 4.23, 36.22], [-7.48, 6.01, 36.22], [-5.52, 0.37, 35.75], [-1.05, 6.37, 35.36], [-8.91, 2.26, 35.2], [-6.55, 2.02, 34.33], [-8.35, 5.62, 33.99], [-3.15, 1.25, 33.4], [-4.85, 5.18, 33.22], [-8.42, 0.84, 33.21], [-1.73, 3.04, 34.02], [-4.74, 0.8, 31.03], [-2.26, 0.73, 31.12], [-8.76, 3.63, 31.19], [-5.24, 3.12, 30.57], [-1.51, 4.52, 32.2], [-1.79, 3.0, 30.34]], "relaxed_positions_A": [[-6.95, 3.45, 6.77], [-5.22, 2.14, 7.56], [-6.95, 5.55, 7.57], [-6.95, 0.76, 8.22], [-6.95, 5.12, 9.78], [-5.21, 3.78, 10.49], [-6.95, 0.27, 10.49], [-6.95, 2.45, 11.25], [-6.95, 6.83, 12.76], [-5.21, 5.5, 13.51], [-6.95, 1.98, 13.51], [-6.95, 4.16, 14.27], [-6.95, 1.5, 15.78], [-5.21, 0.17, 16.54], [-6.95, 3.69, 16.54], [-6.95, 5.88, 17.29], [-6.95, 3.22, 18.8], [-5.21, 1.89, 19.56], [-6.95, 5.41, 19.56], [-6.95, 0.56, 20.31], [-6.95, 4.94, 21.83], [-5.21, 3.61, 22.58], [-6.95, 0.09, 22.58], [-6.95, 2.28, 23.34], [-6.95, 6.65, 24.85], [-5.23, 5.3, 25.62], [-6.96, 1.79, 25.61], [-7.0, 3.98, 26.37], [-6.97, 1.3, 27.87], [-5.28, 6.94, 28.57], [-6.75, 3.47, 28.68], [-7.02, 5.66, 29.46], [-3.48, 3.45, 6.77], [-1.74, 2.14, 7.56], [-3.47, 5.55, 7.57], [-3.48, 0.76, 8.22], [-3.47, 5.12, 9.78], [-1.74, 3.78, 10.49], [-3.48, 0.27, 10.49], [-3.47, 2.45, 11.25], [-3.48, 6.83, 12.76], [-1.74, 5.5, 13.51], [-3.48, 1.98, 13.51], [-3.48, 4.16, 14.27], [-3.48, 1.5, 15.78], [-1.74, 0.17, 16.54], [-3.48, 3.69, 16.54], [-3.48, 5.88, 17.29], [-3.48, 3.22, 18.8], [-1.74, 1.89, 19.56], [-3.48, 5.41, 19.56], [-3.48, 0.56, 20.31], [-3.48, 4.94, 21.83], [-1.74, 3.61, 22.58], [-3.48, 0.09, 22.58], [-3.48, 2.28, 23.34], [-3.5, 6.63, 24.85], [-1.74, 5.31, 25.6], [-3.51, 1.79, 25.61], [-3.47, 3.97, 26.37], [-3.57, 1.27, 27.85], [-1.82, 6.94, 28.54], [-3.69, 3.5, 28.72], [-3.56, 5.66, 29.46], [-0.0, 3.45, 6.77], [-8.69, 2.14, 7.56], [-10.43, 5.55, 7.57], [-10.43, 0.76, 8.22], [-10.43, 5.12, 9.78], [-8.69, 3.78, 10.49], [-10.43, 0.27, 10.49], [-10.43, 2.45, 11.25], [0.0, 6.83, 12.76], [-8.69, 5.5, 13.51], [0.0, 1.98, 13.51], [0.0, 4.16, 14.27], [0.0, 1.5, 15.78], [-8.69, 0.17, 16.54], [0.0, 3.69, 16.54], [0.0, 5.88, 17.29], [0.0, 3.22, 18.8], [-8.69, 1.89, 19.56], [0.0, 5.41, 19.56], [0.0, 0.56, 20.31], [0.0, 4.94, 21.83], [-8.69, 3.61, 22.58], [0.0, 0.09, 22.58], [0.0, 2.28, 23.34], [-0.02, 6.65, 24.84], [-8.7, 5.33, 25.58], [-0.02, 1.79, 25.6], [-10.41, 3.98, 26.33], [-0.08, 1.29, 27.86], [-8.74, 6.96, 28.51], [-0.23, 3.49, 28.64], [-0.04, 5.69, 29.39], [-6.5, 6.07, 57.21], [-8.02, 0.7, 56.32], [-10.04, 6.46, 55.92], [-4.34, 6.93, 54.98], [-6.77, 4.4, 55.56], [-9.08, 4.65, 54.73], [-7.17, 0.9, 54.02], [-3.12, 4.3, 53.49], [-10.29, 1.58, 53.36], [-7.23, 5.64, 53.37], [-3.17, 2.08, 52.67], [-1.25, 5.5, 52.38], [-3.61, 5.77, 51.5], [-6.31, 2.86, 51.33], [-0.23, 3.88, 50.95], [-2.19, 2.49, 50.47], [-8.89, 0.69, 50.48], [-3.68, 4.22, 49.66], [-7.4, 6.01, 49.66], [-5.45, 0.36, 49.19], [-1.09, 6.37, 48.81], [-8.82, 2.24, 48.64], [-6.48, 1.97, 47.73], [-8.44, 5.62, 47.48], [-1.77, 2.3, 46.77], [-5.09, 5.1, 46.7], [-8.39, 0.84, 46.63], [-1.73, 4.56, 45.92], [-3.68, 1.17, 45.66], [-1.34, 0.9, 44.75], [-9.09, 3.81, 44.59], [-4.73, 2.78, 44.23], [-2.78, 4.18, 43.75], [-6.5, 5.99, 43.76], [-1.28, 2.46, 42.92], [-7.99, 0.67, 42.92], [-9.95, 6.3, 42.44], [-3.88, 0.29, 42.09], [-6.56, 4.43, 41.93], [-8.89, 4.69, 41.01], [-6.95, 1.05, 40.75], [-3.18, 4.36, 40.04], [-10.3, 1.58, 39.97], [-6.98, 5.83, 39.91], [-3.22, 2.11, 39.19], [-1.27, 5.49, 38.93], [-3.61, 5.77, 38.03], [-6.31, 2.86, 37.86], [-0.23, 3.88, 37.49], [-2.19, 2.49, 37.01], [-8.89, 0.69, 37.02], [-3.68, 4.22, 36.19], [-7.4, 6.01, 36.2], [-5.45, 0.36, 35.72], [-1.0, 6.33, 35.26], [-8.82, 2.25, 35.2], [-6.47, 2.02, 34.32], [-8.3, 5.65, 33.98], [-3.4, 1.25, 33.52], [-4.9, 5.15, 33.26], [-8.34, 0.86, 33.19], [-1.3, 2.51, 33.35], [-4.69, 0.9, 31.23], [-2.14, 0.79, 31.31], [-8.85, 3.69, 31.32], [-5.3, 3.14, 30.63], [-1.71, 4.61, 32.27], [-1.84, 3.11, 30.36]], "largest_force_eV_per_A": 0.146}, "notes_on_the_results": {"warnings": ["Ba₃As₁₄'s bare levels, and so the dipole, are those of its partly filled plane, and may be far from a real surface's. So may the line-up, where the crystals hardly bond.", "The joined cell has rearranged, moving an atom of As in Ba₃As₁₄ by 2.3 Å, and another search could end elsewhere.", "The crystals have begun to react or mix, and the values include that. These atoms have lost at least half of their shortest bonds to their own crystal, and are bonded to the other: 1 As of Ba₃As₁₄ (from As to Pt)."]}, "run_times": ["structure search with the learned potential PET-MAD and D3 (164 atoms): 274 s on 16 vCPUs (Intel Xeon).", "r²SCAN+rVV10 potentials and edges of a bulk crystal in our DFT code, 2 runs (4 to 34 atoms): 8 to 16 s each on 16 vCPUs (AMD EPYC, Intel Xeon).", "HSE06 band edges of a bulk crystal in our DFT code (4 atoms): 8 s on 16 vCPUs (Intel Xeon).", "HSE06 band edges of a bulk crystal in our DFT code (34 atoms): 66 s on 60 vCPUs (Intel Xeon).", "r²SCAN+rVV10 relaxation of a slab in our DFT code, 3 runs (68 to 164 atoms): 61 to 1,896 s each on 16 vCPUs (AMD EPYC, Intel Xeon).", "r²SCAN+rVV10 single point of a slab in our DFT code, 3 runs (68 to 164 atoms): 39 to 415 s each on 16 vCPUs (AMD EPYC, Intel Xeon)."]}